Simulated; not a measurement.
{"series": "added HX (2.0 per nm², or 1/6 for each (1×1) cell of the unreconstructed face), on AlN(0001), with NH₂ on three in four of the top Al atoms and NH₃ on the rest", "what_changes": "the halogen X", "about": "These values are gathered from the members' own records, and the series may have further members that aren't given here. A pair of members is compared in the methods that have both. The methods disagree on it if two put it in opposite orders, each by more than any stated margin, and it's otherwise too close to tell if one is within that margin. Signs are counted likewise. A percentage is null where the mean size is within the margin. Agreement between methods doesn't show that they're right.", "quantities": [{"quantity": "the mean energy of HX(g) → HX(surface, split or whole), in eV", "methods_and_checks": ["r²SCAN+rVV10, on the lowest structures that a search on learned potentials and DFT's relaxations found. A mean or a change counts from the starting surface. RPBE, rev-vdW-DF2 and HSE06 are single points on the r²SCAN+rVV10 structures and lattice, and of those only rev-vdW-DF2 has dispersion. The cell keeps the untreated lattice, so a modified layer can be strained. Energies have no zero-point, thermal or spin–orbit terms, and none is a barrier. These values haven't been checked against measurements."], "members": [{"member": "F", "note": "The added atoms lie on the surface, and break none of its back bonds. Still whole: 0 of the 2 HF. Formed, and still on the surface: 2 NH₃.", "r²SCAN+rVV10": -2.02, "RPBE": -1.91, "rev-vdW-DF2": -1.92, "HSE06": -1.89}, {"member": "Cl", "note": "Back bonds broken in the cell: 3. Added atoms that lie beneath a neighbour, other than H on N, O or a halogen: 0. Atoms other than H, N, O, S and halogens that lie over 1.2 Å from the starting places that they best match: 1 Al (up to 4.6 Å; 1 lifted by over 1.5 Å, and at most 2.7). Still whole: 0 of the 2 HCl. New bonds to the starting surface's terminal groups aren't counted, though those can take part. Formed, and still on the surface: 1 NH₃ (1 bonded to an atom of the surface).", "r²SCAN+rVV10": -1.57, "RPBE": -1.2, "rev-vdW-DF2": -1.47, "HSE06": -1.39}], "agreement": {"margin": 0.03, "all methods": {"on_each_member's_sign": {"agree": 2, "disagree": 0}, "on_each_pair's_order": {"agree": 1, "disagree": 0}}, "RPBE against r²SCAN+rVV10": {"on_each_member's_sign": {"agree": 2, "disagree": 0}, "on_each_pair's_order": {"agree": 1, "disagree": 0}, "mean_difference": 0.24, "mean_absolute_difference_as_percent_of_the_mean_size": 13.4, "mean_absolute_difference_in_changes_between_members_as_percent_of_their_mean_size": 57.8}, "rev-vdW-DF2 against r²SCAN+rVV10": {"on_each_member's_sign": {"agree": 2, "disagree": 0}, "on_each_pair's_order": {"agree": 1, "disagree": 0}, "mean_difference": 0.1, "mean_absolute_difference_as_percent_of_the_mean_size": 5.6, "mean_absolute_difference_in_changes_between_members_as_percent_of_their_mean_size": 0.0}, "HSE06 against r²SCAN+rVV10": {"on_each_member's_sign": {"agree": 2, "disagree": 0}, "on_each_pair's_order": {"agree": 1, "disagree": 0}, "mean_difference": 0.155, "mean_absolute_difference_as_percent_of_the_mean_size": 8.6, "mean_absolute_difference_in_changes_between_members_as_percent_of_their_mean_size": 11.1}}}, {"quantity": "the rise of the vacuum level over the slab's inside, in eV", "methods_and_checks": [{"for": ["F"], "about": "r²SCAN+rVV10, on the lowest structures that a search on learned potentials and DFT's relaxations found. A mean or a change counts from the starting surface. RPBE, rev-vdW-DF2 and HSE06 are single points on the r²SCAN+rVV10 structures and lattice, and of those only rev-vdW-DF2 has dispersion. The cell keeps the untreated lattice, so a modified layer can be strained. Energies have no zero-point, thermal or spin–orbit terms, and none is a barrier. These values haven't been checked against measurements."}, {"for": ["Cl"], "about": "r²SCAN+rVV10, on the lowest structures that a search on learned potentials and DFT's relaxations found. A mean or a change counts from the starting surface. RPBE, rev-vdW-DF2 and HSE06 are single points on the r²SCAN+rVV10 structures and lattice, and of those only rev-vdW-DF2 has dispersion. The cell keeps the untreated lattice, so a modified layer can be strained. Energies have no zero-point, thermal or spin–orbit terms, and none is a barrier. These values haven't been checked against measurements. A rebuilt layer's shift of levels depends on the structure that its search ended in, which all the methods share. In 76 such layers a second search moved it by a mean 22% (0.24 eV) in r²SCAN+rVV10, and by up to 2 eV, with a change of sign. It moved 78 plain overlayers' shifts by a mean 4%, and seven of those by 0.05 to 0.5 eV."}], "members": [{"member": "F", "r²SCAN+rVV10": 0.24, "RPBE": 0.24, "rev-vdW-DF2": 0.23, "HSE06": 0.27}, {"member": "Cl", "r²SCAN+rVV10": 0.71, "RPBE": 0.72, "rev-vdW-DF2": 0.69, "HSE06": 0.74}], "agreement": {"margin": 0.03, "all methods": {"on_each_member's_sign": {"agree": 2, "disagree": 0}, "on_each_pair's_order": {"agree": 1, "disagree": 0}}, "RPBE against r²SCAN+rVV10": {"on_each_member's_sign": {"agree": 2, "disagree": 0}, "on_each_pair's_order": {"agree": 1, "disagree": 0}, "mean_difference": 0.005, "mean_absolute_difference_as_percent_of_the_mean_size": 1.1, "mean_absolute_difference_in_changes_between_members_as_percent_of_their_mean_size": 2.1}, "rev-vdW-DF2 against r²SCAN+rVV10": {"on_each_member's_sign": {"agree": 2, "disagree": 0}, "on_each_pair's_order": {"agree": 1, "disagree": 0}, "mean_difference": -0.015, "mean_absolute_difference_as_percent_of_the_mean_size": 3.2, "mean_absolute_difference_in_changes_between_members_as_percent_of_their_mean_size": 2.1}, "HSE06 against r²SCAN+rVV10": {"on_each_member's_sign": {"agree": 2, "disagree": 0}, "on_each_pair's_order": {"agree": 1, "disagree": 0}, "mean_difference": 0.03, "mean_absolute_difference_as_percent_of_the_mean_size": 6.3, "mean_absolute_difference_in_changes_between_members_as_percent_of_their_mean_size": 0.0}}}, {"quantity": "the energy to take off NH₃(g), in eV", "methods_and_checks": ["r²SCAN+rVV10. Each value is one local removal from the lowest structure that a search found, with ligands from within 5 Å. What stays behind was only relaxed, so a value is an upper bound, and can jump by several eV between members with the atom that was within reach and how well its hole heals. All the methods share those structures, so their agreement doesn't make such a jump a trend in etching. None has been checked against a measurement. RPBE, rev-vdW-DF2 and HSE06 are single points on the r²SCAN+rVV10 structures and lattice, and of those only rev-vdW-DF2 has dispersion. The cell keeps the untreated lattice, so a modified layer can be strained. Energies have no zero-point, thermal or spin–orbit terms, and none is a barrier."], "members": [{"member": "F", "note": "Bonds cut: none. It had 3 of its 3 ligands already.", "r²SCAN+rVV10": 0.34, "RPBE": 0.02, "rev-vdW-DF2": 0.3, "HSE06": 0.16}, {"member": "Cl", "note": "Bonds cut: 1 Al–N. It had 3 of its 3 ligands already.", "r²SCAN+rVV10": 0.75, "RPBE": 0.31, "rev-vdW-DF2": 0.69, "HSE06": 0.54}], "agreement": {"margin": 0.03, "all methods": {"on_each_member's_sign": {"agree": 1, "disagree": 0, "too_close_to_tell": 1}, "on_each_pair's_order": {"agree": 1, "disagree": 0}}, "RPBE against r²SCAN+rVV10": {"on_each_member's_sign": {"agree": 1, "disagree": 0, "too_close_to_tell": 1}, "on_each_pair's_order": {"agree": 1, "disagree": 0}, "mean_difference": -0.38, "mean_absolute_difference_as_percent_of_the_mean_size": 69.7, "mean_absolute_difference_in_changes_between_members_as_percent_of_their_mean_size": 29.3}, "rev-vdW-DF2 against r²SCAN+rVV10": {"on_each_member's_sign": {"agree": 2, "disagree": 0}, "on_each_pair's_order": {"agree": 1, "disagree": 0}, "mean_difference": -0.05, "mean_absolute_difference_as_percent_of_the_mean_size": 9.2, "mean_absolute_difference_in_changes_between_members_as_percent_of_their_mean_size": 4.9}, "HSE06 against r²SCAN+rVV10": {"on_each_member's_sign": {"agree": 2, "disagree": 0}, "on_each_pair's_order": {"agree": 1, "disagree": 0}, "mean_difference": -0.195, "mean_absolute_difference_as_percent_of_the_mean_size": 35.8, "mean_absolute_difference_in_changes_between_members_as_percent_of_their_mean_size": 7.3}}}]}